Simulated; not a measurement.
{"material": "Pn-3m SiC₂N₄(110) on P-43m Cu₃NbSe₄(110)", "family": "junctions of semiconductors and insulators", "design": {"substrate": "Cu3NbSe4", "film": "SiC2N4", "fit": 1}, "method": "One abrupt interface between two stoichiometric slabs in vacuum, at 0 K, with the film strained to the substrate. Indices are on the axes of each space group's standard setting. Each crystal was relaxed beforehand in r²SCAN+rVV10 in VASP. The learned potential PET-MAD ranked its faces and endings, and with D3 chose the arrangement, and but for magnetic metals and some other magnets set the film's thinning and inner displacements and each slab's far face, which DFT holds as they are. r²SCAN+rVV10 in our DFT code (PAW, 480 eV, dipole correction) relaxed up to 6 Å on each side of the interface, and the same atoms of each slab alone, for up to three pairs of endings. The values are those of the pair with the highest work of separation less the cost of its two cuts, which is the potential's less what the bare slabs gain in DFT. That pair's bare substrate is then looked up in a table, made once beforehand, of the slabs that this library's calculations relaxed for the same cut of that face. The lowest in the same cell and on the same k-mesh is taken, unless one on another mesh, or in a smaller cell that tiles this one, is clearly lower. Any with more paired anions is passed over. Here that gives none that is over 0.05 J/m² lower than the search's own. The bare film is the search's own, and may not be its lowest. The film is then joined to the relaxed bare substrate again, as it is wherever under 0.5 J/m² of work is left. On that build the new cell ends 0.69 J/m² below the first, so it's reported, and its positions from the learned potential are that placing's. The single points of both bare slabs are then that build's too, as are the bulk runs that line the slabs up. HSE06's edges are from an earlier build, and keep the places that they have there against the middle of r²SCAN+rVV10's gap. Band edges are those of the unstrained bulk crystals in HSE06, plus any spin–orbit shift, lined up by the atoms' potentials in each slab's middle, and followed to the interface along any field there. The spin–orbit shifts of Cu₃NbSe₄ are from r²SCAN in VASP.", "check_against_measurements": {"summary": "The valence offsets were compared with published measurements on 103 pairs, whatever face was measured, and the conduction offsets on 40, many of them derived from measured gaps. They were 0.91 and 0.93 eV off (root mean square). Half of the valence offsets were within 0.38 eV, but 19 missed by over 1 eV, and the worst by 3.9 eV. Sorted afterwards, those with a face that is said to be made neutral by a partly filled plane, or with a warning of a field, did no better than predicting no change, and those with a gap of over 6 eV were about 1.2 eV off. The work and the dipole are unchecked. About a fifth of the library was added after this comparison: most of its magnets, ordered alloys and semimetals, every crystal of over 24 atoms, and those with Pr, Nd or a noble gas.", "properties": {"valence offset": {"bar": "missed, with a mean error in a change of 0.92 eV, against a bar of 0.35 and 1.76 for predicting no change", "least_change_taken_as_resolved": "0.95 eV"}, "conduction offset": {"bar": "missed, with a mean error in a change of 0.70 eV, against a bar of 0.35 and 1.42 for predicting no change", "least_change_taken_as_resolved": "0.95 eV"}}}, "warnings": ["Nothing tests how far the two crystals would react in time, or whether this interface could be grown. Other faces, endings or oxygen contents can give very different values."], "caution": "Some of these results are doubtful; see the notes after them.", "substrate": {"formula": "Cu3NbSe4", "space_group": "P-43m", "lattice_lengths_A": [5.622, 5.622, 5.622], "face": "(110)", "cells_in_the_ending": 1, "outer_planes_before_relaxing": "CuSe, CuNbSe₂ at 2.0 Å (the cut goes through a plane of Cu₂Se₂, and leaves it partly filled, with CuSe)", "on_the_relaxed_bare_face": "each element's outermost atom lies at a depth of 0.0 Å for Se, 0.4 Å for Cu and 2.0 Å for Nb", "hse06_gap_eV": 2.15, "r2scan_rvv10_gap_without_spin_orbit_coupling_eV": 1.51, "spin_orbit_coupling_included": true, "bare_ionisation_energy_eV": null, "bare_electron_affinity_eV": null}, "film": {"formula": "SiC2N4", "space_group": "Pn-3m", "lattice_lengths_A": [6.639, 6.639, 6.639], "face": "(110)", "cells_in_the_ending": 1, "outer_planes_before_relaxing": "N, C at 1.0 Å, N at 2.0 Å (the cut goes through a plane of N₂, and leaves it partly filled, with N)", "on_the_relaxed_bare_face": "each element's outermost atom lies at a depth of 0.0 Å for N, 0.0 Å for C and 1.3 Å for Si", "note": "The lattice lengths are the unstrained crystal's, and the bare levels the strained film's.", "hse06_gap_eV": 5.56, "r2scan_rvv10_gap_without_spin_orbit_coupling_eV": 4.79, "spin_orbit_coupling_included": false, "bare_ionisation_energy_eV": null, "bare_electron_affinity_eV": null}, "fit": "2 cells of SiC₂N₄(110) on 3 of Cu₃NbSe₄(110), with [1-10] along [1-11], in 134.1 Å² and 256 atoms; the film is strained by +3.7% and +3.7% in the plane and −5.8% along its normal", "values": {"valence_offset_eV": null, "conduction_offset_eV": null, "work_of_separation_J_per_m2": null, "shortest_distance_across_A": 1.94, "interface_dipole_eV": null, "alignment": null}, "standard_errors": {}, "definitions": {"valence_offset_eV": "The film's valence edge less the substrate's.", "conduction_offset_eV": "The film's conduction edge less the substrate's.", "work_of_separation_J_per_m2": "The energy to part the interface into two relaxed slabs, with the film still strained.", "shortest_distance_across_A": "The shortest distance between an atom of the substrate and one of the film.", "interface_dipole_eV": "How far joining raises the film's levels against the substrate's, from where a common vacuum level puts them."}, "search": ["Cu₃NbSe₄ ends, before relaxing and in one cell of its face, in CuSe, CuNbSe₂ at 2.0 Å (the cut goes through a plane of Cu₂Se₂, and leaves it partly filled, with CuSe)", "SiC₂N₄ ends, before relaxing and in one cell of its face, in N, C at 1.0 Å, N at 2.0 Å (the cut goes through a plane of N₂, and leaves it partly filled, with N)"], "other_endings": [], "bonding": "shortest distance across 1.94 Å (N–Cu, the film's atom first); contacts within 1.17 times their covalent radii and 0.7 Å of both atoms' shortest: N–Cu 1.5 per nm² at 1.94–2.01 Å", "structure": {"cell_A": [[5.622, 7.951, 0.0], [-11.245, 7.951, 0.0], [0.0, 0.0, 53.76]], "symbols": "Se Cu Cu Nb Se Se Se Cu Cu Se Cu Nb Se Se Se Cu Cu Se Cu Nb Se Se Se Cu Cu Se Cu Nb Se Se Se Cu Cu Se Cu Nb Se Se Se Cu Cu Se Cu Nb Se Se Cu Se Se Cu Cu Nb Se Se Se Cu Cu Se Cu Nb Se Se Se Cu Cu Se Cu Nb Se Se Se Cu Cu Se Cu Nb Se Se Se Cu Cu Se Cu Nb Se Se Se Cu Cu Se Cu Nb Se Se Cu Se Se Cu Cu Nb Se Se Se Cu Cu Se Cu Nb Se Se Se Cu Cu Se Cu Nb Se Se Se Cu Cu Se Cu Nb Se Se Se Cu Cu Se Cu Nb Se Se Se Cu Cu Se Cu Nb Se Se Cu Se N C N Si Si C C N N N N N N C C N N Si Si C C N N N N N N C C N N Si Si C C N N N N N N C C N N Si Si C C N N N N N C N N C N Si Si C C N N N N N N C C N N Si Si C C N N N N N N C C N N Si Si C C N N N N N N C C N N Si Si C C N N N N N C N", "substrate_atoms": 144, "positions_from_the_learned_potential_A": [[-6.95, 8.19, 6.62], [-2.57, 10.07, 7.11], [0.01, 0.03, 8.63], [-8.43, 7.94, 8.59], [-4.24, 10.01, 8.72], [-4.23, 13.95, 8.59], [-1.4, 11.93, 10.6], [-2.86, 13.9, 10.58], [-2.77, 9.91, 10.65], [-7.04, 7.91, 10.6], [-5.62, 11.93, 12.6], [-2.81, 11.93, 12.6], [-4.23, 13.93, 12.6], [-4.23, 9.93, 12.6], [-1.4, 7.95, 14.57], [-2.81, 9.94, 14.58], [-8.43, 5.96, 14.58], [-1.4, 11.93, 14.6], [-5.62, 7.95, 16.57], [-2.81, 7.95, 16.57], [-4.23, 9.95, 16.57], [-4.23, 13.9, 16.57], [-1.4, 11.93, 18.55], [-8.43, 5.96, 18.56], [-2.81, 9.94, 18.56], [-1.4, 7.95, 18.57], [-5.62, 11.93, 20.55], [-2.81, 11.93, 20.55], [-4.23, 13.93, 20.55], [-4.23, 9.93, 20.55], [-1.4, 7.95, 22.52], [-2.81, 9.94, 22.54], [-8.43, 5.96, 22.54], [-1.4, 11.93, 22.55], [-5.62, 7.95, 24.52], [-2.81, 7.95, 24.52], [-4.23, 9.95, 24.52], [-4.23, 13.9, 24.52], [-1.46, 11.87, 26.42], [-2.85, 13.87, 26.48], [-2.89, 9.91, 26.6], [-1.39, 7.96, 26.51], [-5.63, 11.87, 28.43], [-2.84, 12.05, 28.5], [-4.37, 13.91, 28.32], [-4.14, 9.97, 28.66], [-6.63, 6.22, 28.27], [-1.32, 12.68, 30.26], [4.3, 8.19, 6.62], [-8.19, 10.07, 7.11], [0.01, 7.99, 8.63], [2.81, 7.94, 8.59], [1.38, 2.06, 8.72], [1.4, 6.0, 8.59], [-7.02, 11.93, 10.6], [2.76, 5.95, 10.58], [-8.39, 9.91, 10.65], [4.21, 7.91, 10.6], [0.0, 3.98, 12.6], [2.81, 3.98, 12.6], [1.4, 5.98, 12.6], [1.4, 1.98, 12.6], [-7.02, 7.95, 14.57], [-8.43, 9.94, 14.58], [2.81, 5.96, 14.58], [-7.02, 11.93, 14.6], [0.0, 0.0, 16.57], [-8.43, 7.95, 16.57], [1.4, 2.0, 16.57], [1.4, 5.95, 16.57], [-7.02, 11.93, 18.55], [2.81, 5.96, 18.56], [-8.43, 9.94, 18.56], [-7.02, 7.95, 18.57], [0.0, 3.98, 20.55], [2.81, 3.98, 20.55], [1.4, 5.98, 20.55], [1.4, 1.98, 20.55], [-7.02, 7.95, 22.52], [-8.43, 9.94, 22.54], [2.81, 5.96, 22.54], [-7.02, 11.93, 22.55], [0.0, 0.0, 24.52], [-8.43, 7.95, 24.52], [1.4, 2.0, 24.52], [1.4, 5.95, 24.52], [-7.07, 11.83, 26.48], [2.85, 5.91, 26.48], [-8.55, 9.91, 26.56], [-7.01, 7.97, 26.56], [0.01, 4.03, 28.51], [-8.43, 11.88, 28.53], [1.42, 6.03, 28.43], [1.35, 2.01, 28.56], [3.05, 5.99, 30.08], [-6.95, 12.05, 30.48], [-1.33, 8.19, 6.62], [-2.57, 2.12, 7.11], [-5.62, 7.99, 8.63], [-2.81, 7.94, 8.59], [1.38, 10.01, 8.72], [-4.23, 6.0, 8.59], [-1.4, 3.98, 10.6], [-2.86, 5.95, 10.58], [-2.77, 1.96, 10.65], [-1.41, 7.91, 10.6], [0.0, 11.93, 12.6], [-2.81, 3.98, 12.6], [-4.23, 5.98, 12.6], [1.4, 9.93, 12.6], [4.23, 7.95, 14.57], [2.81, 9.94, 14.58], [-2.81, 5.96, 14.58], [-1.4, 3.98, 14.6], [-0.0, 7.95, 16.57], [2.81, 7.95, 16.57], [1.4, 9.95, 16.57], [-4.23, 5.95, 16.57], [-1.4, 3.98, 18.55], [-2.81, 5.96, 18.56], [2.81, 9.94, 18.56], [4.23, 7.95, 18.57], [0.0, 11.93, 20.55], [-2.81, 3.98, 20.55], [-4.23, 5.98, 20.55], [1.4, 9.93, 20.55], [4.23, 7.95, 22.52], [2.81, 9.94, 22.54], [-2.81, 5.96, 22.54], [-1.4, 3.98, 22.55], [-0.0, 7.95, 24.52], [2.81, 7.95, 24.52], [1.4, 9.95, 24.52], [-4.23, 5.95, 24.52], [-1.37, 3.93, 26.5], [-2.7, 5.91, 26.43], [2.78, 9.93, 26.53], [4.22, 7.94, 26.52], [0.01, 11.9, 28.37], [-2.8, 3.99, 28.51], [-4.15, 6.1, 28.33], [1.42, 9.98, 28.52], [-2.62, 6.07, 30.07], [-1.37, 4.19, 30.51], [1.68, 5.37, 47.14], [2.68, 5.02, 46.59], [-7.46, 12.67, 46.02], [-6.83, 11.83, 44.78], [-2.12, 2.6, 44.32], [1.52, 8.69, 44.58], [-1.98, 5.1, 44.87], [2.66, 9.16, 44.4], [0.5, 8.11, 44.71], [-2.63, 4.02, 44.97], [-1.44, 6.14, 44.8], [-0.57, 2.59, 43.74], [-7.45, 12.27, 43.25], [0.1, 1.82, 43.06], [3.1, 5.21, 42.83], [-10.42, 9.08, 42.43], [2.41, 6.11, 42.42], [-9.53, 8.5, 41.12], [1.5, 6.69, 41.12], [-1.21, 5.61, 41.12], [1.61, 9.58, 41.12], [-0.15, 6.2, 41.13], [-2.27, 5.03, 41.12], [1.43, 8.39, 41.12], [-3.83, 2.83, 41.11], [2.37, 6.12, 39.78], [-10.41, 9.1, 39.81], [3.0, 5.61, 38.89], [0.21, 1.64, 38.9], [-7.61, 13.06, 38.01], [-0.4, 2.14, 37.99], [-6.72, 12.48, 36.69], [-1.31, 2.71, 36.69], [1.6, 9.58, 36.7], [-1.2, 5.61, 36.7], [-2.96, 2.22, 36.7], [0.54, 9.0, 36.69], [-1.38, 4.41, 36.7], [-1.02, 6.8, 36.69], [-0.57, 2.12, 35.29], [-7.47, 13.08, 35.29], [-0.02, 1.11, 34.91], [3.25, 6.15, 34.92], [-10.71, 8.05, 34.54], [2.73, 7.18, 34.56], [-10.12, 7.31, 33.12], [2.11, 7.93, 33.16], [-0.37, 6.63, 33.1], [-3.35, 2.77, 33.12], [0.61, 7.27, 32.79], [-1.34, 5.98, 33.4], [1.97, 9.6, 33.42], [-3.08, 3.91, 32.8], [-5.61, 15.58, 31.86], [4.43, 7.64, 31.9], [3.21, 7.66, 31.88], [-3.94, 9.34, 47.14], [-2.94, 9.0, 46.59], [-1.84, 8.69, 46.02], [-1.21, 7.86, 44.78], [-7.74, 6.57, 44.32], [-4.11, 12.67, 44.58], [-7.6, 9.07, 44.87], [-2.96, 13.14, 44.4], [-5.13, 12.09, 44.71], [-8.26, 8.0, 44.97], [-7.06, 10.11, 44.8], [-6.2, 6.57, 43.74], [-1.82, 8.29, 43.25], [-5.52, 5.79, 43.06], [-2.53, 9.19, 42.83], [-4.8, 5.1, 42.43], [-3.21, 10.09, 42.42], [-3.91, 4.53, 41.12], [-4.13, 10.66, 41.12], [-6.83, 9.58, 41.12], [-4.01, 13.56, 41.12], [-5.77, 10.17, 41.13], [-7.89, 9.0, 41.12], [-4.19, 12.36, 41.12], [-9.46, 6.8, 41.11], [-3.25, 10.1, 39.78], [-4.79, 5.12, 39.81], [-2.62, 9.59, 38.89], [-5.41, 5.61, 38.9], [-1.99, 9.08, 38.01], [-6.02, 6.11, 37.99], [-1.1, 8.5, 36.69], [-6.94, 6.69, 36.69], [-4.02, 13.56, 36.7], [-6.82, 9.58, 36.7], [-8.58, 6.2, 36.7], [-5.08, 12.98, 36.69], [-7.0, 8.39, 36.7], [-6.64, 10.78, 36.69], [-6.15, 6.15, 35.28], [-1.88, 9.05, 35.29], [-5.01, 6.03, 34.91], [-3.01, 9.22, 34.9], [-3.86, 5.9, 34.54], [-4.14, 9.41, 34.51], [-2.95, 5.55, 33.14], [-5.05, 9.7, 33.1], [-7.62, 8.59, 33.06], [-4.68, 12.47, 33.05], [-6.65, 9.24, 33.36], [-8.61, 7.96, 32.75], [-4.97, 11.35, 32.73], [-4.38, 13.6, 33.37], [-3.58, 6.48, 31.85], [-3.98, 7.62, 31.87], [-4.39, 8.77, 31.83]], "relaxed_positions_A": [[-6.95, 8.19, 6.62], [-2.57, 10.07, 7.11], [0.01, 0.03, 8.63], [-8.43, 7.94, 8.59], [-4.24, 10.01, 8.72], [-4.23, 13.95, 8.59], [-1.4, 11.93, 10.6], [-2.86, 13.9, 10.58], [-2.77, 9.91, 10.65], [-7.04, 7.91, 10.6], [-5.62, 11.93, 12.6], [-2.81, 11.93, 12.6], [-4.23, 13.93, 12.6], [-4.23, 9.93, 12.6], [-1.4, 7.95, 14.57], [-2.81, 9.94, 14.58], [-8.43, 5.96, 14.58], [-1.4, 11.93, 14.6], [-5.62, 7.95, 16.57], [-2.81, 7.95, 16.57], [-4.23, 9.95, 16.57], [-4.23, 13.9, 16.57], [-1.4, 11.93, 18.55], [-8.43, 5.96, 18.56], [-2.81, 9.94, 18.56], [-1.4, 7.95, 18.57], [-5.62, 11.93, 20.55], [-2.81, 11.93, 20.55], [-4.23, 13.93, 20.55], [-4.23, 9.93, 20.55], [-1.4, 7.95, 22.52], [-2.81, 9.94, 22.54], [-8.43, 5.96, 22.54], [-1.4, 11.93, 22.55], [-5.62, 7.95, 24.52], [-2.81, 7.95, 24.52], [-4.23, 9.95, 24.52], [-4.23, 13.9, 24.52], [-1.48, 11.88, 26.45], [-2.87, 13.88, 26.5], [-2.9, 9.91, 26.6], [-1.39, 7.96, 26.52], [-5.63, 11.88, 28.47], [-2.85, 12.04, 28.54], [-4.37, 13.92, 28.38], [-4.15, 9.98, 28.67], [-6.59, 6.18, 28.23], [-1.29, 12.65, 30.3], [4.3, 8.19, 6.62], [-8.19, 10.07, 7.11], [0.01, 7.99, 8.63], [2.81, 7.94, 8.59], [1.38, 2.06, 8.72], [1.4, 6.0, 8.59], [-7.02, 11.93, 10.6], [2.76, 5.95, 10.58], [-8.39, 9.91, 10.65], [4.21, 7.91, 10.6], [0.0, 3.98, 12.6], [2.81, 3.98, 12.6], [1.4, 5.98, 12.6], [1.4, 1.98, 12.6], [-7.02, 7.95, 14.57], [-8.43, 9.94, 14.58], [2.81, 5.96, 14.58], [-7.02, 11.93, 14.6], [0.0, 0.0, 16.57], [-8.43, 7.95, 16.57], [1.4, 2.0, 16.57], [1.4, 5.95, 16.57], [-7.02, 11.93, 18.55], [2.81, 5.96, 18.56], [-8.43, 9.94, 18.56], [-7.02, 7.95, 18.57], [0.0, 3.98, 20.55], [2.81, 3.98, 20.55], [1.4, 5.98, 20.55], [1.4, 1.98, 20.55], [-7.02, 7.95, 22.52], [-8.43, 9.94, 22.54], [2.81, 5.96, 22.54], [-7.02, 11.93, 22.55], [0.0, 0.0, 24.52], [-8.43, 7.95, 24.52], [1.4, 2.0, 24.52], [1.4, 5.95, 24.52], [-7.06, 11.86, 26.5], [2.84, 5.92, 26.49], [-8.52, 9.92, 26.55], [-7.01, 7.96, 26.56], [0.02, 3.99, 28.39], [-8.45, 11.9, 28.53], [1.4, 6.01, 28.45], [1.38, 1.99, 28.54], [2.88, 6.01, 30.26], [-7.03, 12.04, 30.49], [-1.33, 8.19, 6.62], [-2.57, 2.12, 7.11], [-5.62, 7.99, 8.63], [-2.81, 7.94, 8.59], [1.38, 10.01, 8.72], [-4.23, 6.0, 8.59], [-1.4, 3.98, 10.6], [-2.86, 5.95, 10.58], [-2.77, 1.96, 10.65], [-1.41, 7.91, 10.6], [0.0, 11.93, 12.6], [-2.81, 3.98, 12.6], [-4.23, 5.98, 12.6], [1.4, 9.93, 12.6], [4.23, 7.95, 14.57], [2.81, 9.94, 14.58], [-2.81, 5.96, 14.58], [-1.4, 3.98, 14.6], [0.0, 7.95, 16.57], [2.81, 7.95, 16.57], [1.4, 9.95, 16.57], [-4.23, 5.95, 16.57], [-1.4, 3.98, 18.55], [-2.81, 5.96, 18.56], [2.81, 9.94, 18.56], [4.23, 7.95, 18.57], [0.0, 11.93, 20.55], [-2.81, 3.98, 20.55], [-4.23, 5.98, 20.55], [1.4, 9.93, 20.55], [4.23, 7.95, 22.52], [2.81, 9.94, 22.54], [-2.81, 5.96, 22.54], [-1.4, 3.98, 22.55], [0.0, 7.95, 24.52], [2.81, 7.95, 24.52], [1.4, 9.95, 24.52], [-4.23, 5.95, 24.52], [-1.36, 3.91, 26.4], [-2.69, 5.9, 26.41], [2.8, 9.9, 26.49], [4.23, 7.93, 26.52], [0.02, 11.86, 28.37], [-2.78, 3.92, 28.41], [-4.13, 6.03, 28.32], [1.41, 9.93, 28.47], [-2.88, 5.76, 30.27], [-1.34, 4.0, 30.39], [1.67, 5.42, 47.15], [2.66, 5.08, 46.6], [-7.48, 12.72, 46.03], [-6.85, 11.89, 44.79], [-2.14, 2.65, 44.33], [1.5, 8.75, 44.58], [-1.99, 5.15, 44.88], [2.64, 9.21, 44.41], [0.48, 8.16, 44.72], [-2.65, 4.07, 44.98], [-1.45, 6.19, 44.81], [-0.59, 2.65, 43.75], [-7.46, 12.32, 43.26], [0.08, 1.87, 43.07], [3.08, 5.27, 42.84], [-10.44, 9.13, 42.44], [2.39, 6.16, 42.43], [-9.55, 8.56, 41.13], [1.48, 6.74, 41.13], [-1.23, 5.66, 41.13], [1.59, 9.64, 41.13], [-0.17, 6.25, 41.14], [-2.29, 5.08, 41.13], [1.42, 8.44, 41.13], [-3.85, 2.88, 41.12], [2.35, 6.18, 39.79], [-10.43, 9.15, 39.82], [2.98, 5.66, 38.9], [0.19, 1.69, 38.91], [-7.63, 13.11, 38.02], [-0.42, 2.19, 38.0], [-6.73, 12.53, 36.7], [-1.33, 2.77, 36.7], [1.58, 9.64, 36.7], [-1.22, 5.66, 36.71], [-2.98, 2.27, 36.71], [0.52, 9.06, 36.7], [-1.39, 4.46, 36.71], [-1.04, 6.86, 36.7], [-0.59, 2.17, 35.3], [-7.47, 13.11, 35.29], [-0.02, 1.18, 34.9], [3.28, 6.16, 34.82], [-10.68, 8.15, 34.52], [2.8, 7.17, 34.36], [-10.1, 7.44, 33.08], [2.12, 7.85, 32.96], [-0.34, 6.54, 33.1], [-3.39, 2.75, 33.11], [0.61, 7.15, 32.67], [-1.28, 5.92, 33.53], [2.02, 9.51, 33.16], [-3.21, 3.93, 33.08], [-5.66, 15.75, 31.87], [4.41, 7.62, 31.77], [3.18, 7.45, 31.63], [-3.96, 9.4, 47.15], [-2.96, 9.05, 46.6], [-1.86, 8.74, 46.03], [-1.22, 7.91, 44.79], [-7.76, 6.63, 44.33], [-4.12, 12.72, 44.58], [-7.62, 9.12, 44.88], [-2.98, 13.19, 44.41], [-5.14, 12.14, 44.72], [-8.27, 8.05, 44.98], [-7.08, 10.16, 44.81], [-6.21, 6.62, 43.75], [-1.84, 8.35, 43.26], [-5.54, 5.85, 43.07], [-2.54, 9.24, 42.84], [-4.81, 5.16, 42.44], [-3.23, 10.14, 42.43], [-3.92, 4.58, 41.13], [-4.14, 10.72, 41.13], [-6.85, 9.64, 41.13], [-4.03, 13.61, 41.13], [-5.79, 10.23, 41.14], [-7.91, 9.06, 41.13], [-4.2, 12.42, 41.13], [-9.47, 6.86, 41.12], [-3.27, 10.15, 39.79], [-4.81, 5.18, 39.82], [-2.64, 9.64, 38.9], [-5.43, 5.67, 38.91], [-2.0, 9.13, 38.02], [-6.04, 6.16, 38.0], [-1.11, 8.56, 36.7], [-6.95, 6.74, 36.7], [-4.04, 13.61, 36.7], [-6.84, 9.64, 36.71], [-8.6, 6.25, 36.71], [-5.1, 13.03, 36.7], [-7.02, 8.44, 36.71], [-6.66, 10.83, 36.7], [-6.16, 6.21, 35.29], [-1.91, 9.09, 35.3], [-5.0, 6.13, 34.97], [-3.07, 9.26, 34.98], [-3.83, 6.07, 34.65], [-4.22, 9.44, 34.66], [-2.92, 5.56, 33.31], [-5.06, 9.8, 33.22], [-7.65, 8.77, 33.03], [-4.58, 12.57, 33.06], [-6.69, 9.42, 33.38], [-8.62, 8.15, 32.68], [-4.78, 11.4, 32.85], [-4.34, 13.73, 33.27], [-3.46, 6.51, 31.96], [-3.94, 7.65, 32.01], [-4.39, 8.76, 32.03]], "largest_force_eV_per_A": 0.052}, "notes_on_the_results": {"warnings": ["Cu₃NbSe₄'s bare levels, and so the dipole, are those of its partly filled plane, and may be far from a real surface's. So may the line-up, where the crystals hardly bond.", "The slab of SiC₂N₄ carries a field. The values are less sure for that.", "Alone, the slab of SiC₂N₄ has states deep in its gap, as a face that isn't fully reconstructed does. Its bare levels, the dipole and the work may therefore be far from a real surface's, and so may the line-up where the crystals hardly bond.", "The joined cell has rearranged, moving an atom of Cu in Cu₃NbSe₄ by 2.9 Å and an atom of N in SiC₂N₄ by 3.8 Å, and another search could end elsewhere.", "Alone, the slab of Cu₃NbSe₄ has rearranged, moving an atom of Cu by 2.9 Å, much as in the joined cell. Its bare levels are that slab's, and the work is measured against it.", "Alone, the slab of SiC₂N₄ has rearranged, moving an atom of N by 3.7 Å, much as in the joined cell. Its bare levels are that slab's, and the work is measured against it.", "In the joined cell, through much of the slab of SiC₂N₄, some distances between neighbours have changed by about 0.9 Å beyond any strain, so it may no longer have the structure that is named.", "The comparison with measurements had each search's own bare slabs and joined cell, so it doesn't test a work that is found this way."], "why_null": "Values of bare_ionisation_energy_eV, bare_electron_affinity_eV, valence_offset_eV, conduction_offset_eV, work_of_separation_J_per_m2, interface_dipole_eV and alignment that aren't known to be sound are left out."}, "run_times": ["structure search with the learned potential PET-MAD and D3 (256 atoms): 951 s on 16 vCPUs (AMD EPYC).", "r²SCAN+rVV10 potentials and edges of a bulk crystal in our DFT code, 2 runs (8 to 14 atoms): 5 to 6 s each on 16 vCPUs (AMD EPYC).", "HSE06 band edges of a bulk crystal in our DFT code, 2 runs (8 to 14 atoms): 7 to 23 s each on 16 vCPUs (AMD EPYC).", "r²SCAN+rVV10 relaxation of a slab in our DFT code, 3 runs (112 to 256 atoms): 249 to 4,486 s each on 16 vCPUs (Intel Xeon).", "r²SCAN+rVV10 single point of a slab in our DFT code, 3 runs (112 to 256 atoms): 49 to 586 s each on 16 vCPUs (Intel Xeon).", "r²SCAN+rVV10 single point of a slab in our DFT code, 3 runs (144 to 256 atoms): 166 to 606 s each on 16 vCPUs (AMD EPYC, Intel Xeon).", "r²SCAN+rVV10 single point of a slab in our DFT code (112 atoms): 66 s on 8 vCPUs (Intel Xeon).", "potentials and band edges of a bulk crystal in our DFT code, in r²SCAN+rVV10, 2 runs (8 to 14 atoms): 5 s each on 16 vCPUs (AMD EPYC).", "search of a film's placings with the learned potential PET-MAD and D3 (256 atoms): 209 s on 16 vCPUs (AMD EPYC).", "r²SCAN+rVV10 relaxation of a slab in our DFT code (256 atoms): 1,901 s on 32 vCPUs (Intel Xeon).", "HSE06 band edges of Cu₃NbSe₄, at listed points and over the zone, in our DFT code (8 atoms): 19 s on 16 vCPUs (AMD EPYC).", "HSE06 band edges of SiC₂N₄, at listed points and over the zone, in our DFT code (14 atoms): 13 s on 16 vCPUs (AMD EPYC)."]}